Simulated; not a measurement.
{"reaction": "TiF4 + CH3CH(CH3)OH → Ti(CH3CH(CH3)O)F3 + HF", "what": "Protolysis in the gas: the CH3CH(CH3)O of CH3CH(CH3)OH takes the place of F on Ti, and that leaves with its H.", "abbreviations": {"CH3CH(CH3)O": "isopropoxide"}, "about": "One reaction of two uncharged molecules in the gas. The first is a precursor for atomic layer or chemical vapour deposition, a fragment of one or the product of its earlier exchanges, and the other a co-reactant, etchant, by-product or radical that it may meet. Such reactions run where doses overlap, and are only analogues of those on a surface. The reaction was listed by rule, so the same pair may react faster in another way, and its molecules may never have been made. Each is taken as a monomer, though some, such as BH3 and many of Al's, dimerise. Formulas show which atoms are joined, and no multiple bonds.", "method": {"program": "PySCF 2.15.1, in Gaussian basis sets with density fitting. Elements beyond Kr have scalar-relativistic core potentials, and lighter ones no relativity.", "search": "The learned potential OrbMol-v2 searched each molecule's shapes, conformers and spins. It sought the path from random guesses with the bonds half made, and by drawing the free molecules together, and followed each saddle down on both sides. Isomers of one complex are taken to interconvert freely.", "structures": "The lowest few forms of each molecule and the lowest path's saddles were relaxed in ωB97X-D3(BJ), in def2-TZVP with def2-SVP on C and H. So were that path's intermediates, and the reactants' complex and the deepest one where the potential binds them by over 34 kJ/mol, in one whole spin. That functional also gave the harmonic vibrations (by finite differences), the dipoles, the Mayer bond orders and the Hirshfeld charges, whose free atoms are spherical, spin-restricted Hartree–Fock ones.", "energies": "Single points on those structures in def2-TZVPD, with no counterpoise correction. ωB97M-V is the main method, and each molecule has the spin that is lowest in it. Open shells are unrestricted, and so is a singlet saddle, pair's complex or molecule with a partly filled d shell, where ωB97X-D3(BJ) finds that lower. Those states were tested for stability only in that functional, from which the others start. The d⁰ molecules of Cr, Ru and Os were tested too, unless a doubt says otherwise, but are taken as open shells only where all four functionals prefer that by 8 kJ/mol or more, since exact exchange favours it. Other singlet molecules are restricted and untested. r²SCAN has no exact exchange, and usually puts barriers too low. Spin–orbit coupling is left out, but for the levels of free O, OH and halogen atoms, which are from separate first-order PBE0 runs in our DFT code.", "CCSD(T)": "On restricted Hartree–Fock orbitals with a frozen core, in def2-TZVPP, plus MP2's change on going to def2-QZVPP. It isn't extrapolated to a complete basis. Transition metals' outer s and p shells, and the d shells of Ga to Br and In to I, are correlated in these valence bases with no counterpoise correction, which overbinds their saddles and complexes (by up to 26 kJ/mol, or 39%, in a few tests in MP2).", "thermal_terms": "Ideal gases at 1 bar, of rigid rotors with unscaled harmonic vibrations, each in one conformer. The entropy of modes under about 100 cm⁻¹ is damped by Grimme's formula. All the methods share these terms.", "rates": "Transition-state theory from the free reactants over each saddle, with Eckart's tunnelling. That is in series with their meeting, as hard spheres 5 Å across, and with the products' parting, by detailed balance with such a meeting (or for a single product, with its falling apart at kT/h). They're forward rates, in the limit of high pressure, with any complex in a steady state. An error of 10 kJ/mol changes one eightfold at 300 °C. The shared entropies' error can be tenfold too, and isn't in the spread."}, "known_errors": ["Against measurements on small molecules, ωB97M-V missed three of our five marks. Its reaction enthalpies are off by 7 kJ/mol on average (8%) in 27 cases with no transition metal, which passed, and by 20 (24%) in 14 with one, which missed. Its 16 rates of abstraction are off threefold on average, which passed. Its 12 other rates are off twentyfold, and their changes between like cases by 106%, which missed. The worst are its only two of transition metals: Ti(NMe2)4 with NH3 is ten million times too slow, for no known reason, and Fe(CO)4 with H2, which changes spin, 20,000 times too fast. Its 20 activation energies are off by 7 kJ/mol (42%), which missed. In that order CCSD(T), which lacks that Ti case, is off by 6%, 16%, elevenfold, eightfold and 21%. Four more cases have no calculated rate. Nearly all the rates are of silanes and germanes, and none is of Mo, W, Ru, Rh or Ir, nor of an exchange between centres, a silylation, an addition to an oxo or a transfer of O.", "In 47 random cases with a rate, most of them small, a separate search from other random starts gave one over ten times higher in 1 (2%), by 300,000 times, and over ten times lower in 2.", "DFT refines only the potential's lowest saddle for a stage, unless that fails. "], "molecules": {"TiF4": {"spin": "singlet", "reacting_bonds": ["Ti–F 1.74 Å, order 0.98"], "dipole_D": 0.0, "symmetry_number": 12}, "CH3CH(CH3)OH": {"spin": "singlet", "reacting_bonds": ["H–O 0.96 Å, order 0.98"], "dipole_D": 1.7, "symmetry_number": 1}, "Ti(CH3CH(CH3)O)F3": {"spin": "singlet", "reacting_bonds": ["Ti–O 1.74 Å, order 1.10"], "dipole_D": 3.76, "symmetry_number": 1}, "HF": {"spin": "singlet", "reacting_bonds": ["H–F 0.93 Å, order 0.97"], "dipole_D": 1.9, "symmetry_number": 1}}, "reaction_enthalpy_at_298_K_kJ_mol": {"ωB97M-V": 17.1, "PW6B95-D3(BJ)": 12.3, "PBE0-D3(BJ)": 13.5, "r²SCAN-D4": 18.7, "CCSD(T)": 4.9, "range": "13.8 kJ/mol, 104% of their mean size", "signs": "agree"}, "of_which_zero_point_kJ_mol": -7.1, "reaction_entropy_at_298_K_J_mol_K": -11.9, "ωB97M-V_reaction_free_energy_at_1_bar_kJ_mol": {"100 °C": 22.5, "200 °C": 24.9, "300 °C": 27.3, "400 °C": 29.8}, "paths": [{"whole_spin": "singlet", "tries": 160, "path": "The lowest found. A lower one may exist.", "stages": [{"saddle_between": "the reactants' complex and the products' complex, by descents on the potential, whose saddle is like this one", "imaginary_mode_cm-1": "600i", "enthalpy_over_the_free_reactants_at_298_K_kJ_mol": {"ωB97M-V": 13.0, "PW6B95-D3(BJ)": 14.5, "PBE0-D3(BJ)": 10.0, "r²SCAN-D4": 1.7, "CCSD(T)": 3.7, "range": "12.8 kJ/mol, 149% of their mean size", "signs": "too near zero to tell"}, "of_which_zero_point_kJ_mol": -5.1, "entropy_at_298_K_J_mol_K": -164.6, "parting": ["Ti–F 2.12 Å, order 0.43", "H–O 1.24 Å, order 0.40"], "forming": ["Ti–O 1.92 Å, order 0.71", "H–F 1.12 Å, order 0.52"], "charge_on_the_first_reactants_atoms_e": -0.15, "structure_Å": "Ti 0.00 0.00 0.00; F -0.87 0.55 1.41; F -0.67 1.67 -1.11; F 0.30 -1.69 0.36; F 1.64 0.59 -0.12; C -1.96 -1.46 -3.53; H -1.92 -0.53 -4.11; H -1.89 -2.31 -4.23; H -2.93 -1.52 -3.01; C -0.82 -1.52 -2.53; H -0.88 -2.46 -1.94; C 0.56 -1.41 -3.17; H 1.36 -1.46 -2.41; H 0.66 -0.46 -3.71; H 0.72 -2.24 -3.88; O -0.99 -0.46 -1.57; H -0.99 0.78 -1.71"}], "lowest_complexes_found": [{"what": "the reactants' complex", "enthalpy_over_the_free_reactants_at_298_K_kJ_mol": {"ωB97M-V": -64.4, "PW6B95-D3(BJ)": -61.9, "PBE0-D3(BJ)": -59.6, "r²SCAN-D4": -65.2, "range": "5.6 kJ/mol, 9% of their mean size", "signs": "agree"}, "entropy_at_298_K_J_mol_K": -151.7, "parting": ["Ti–F 1.77 Å, order 0.90", "H–O 0.97 Å, order 0.95"], "forming": ["Ti–O 2.22 Å, order 0.27", "H–F 2.49 Å, order 0.00"], "charge_on_the_first_reactants_atoms_e": -0.25}]}], "rates": {"°C": [100, 200, 300, 400], "log10_rate_constant_cm3_per_molecule_and_s": {"ωB97M-V": [-16.9, -16.5, -16.2, -15.9], "PW6B95-D3(BJ)": [-17.1, -16.6, -16.3, -16.0], "PBE0-D3(BJ)": [-16.4, -16.1, -15.9, -15.7], "r²SCAN-D4": [-15.4, -15.3, -15.2, -15.1], "CCSD(T)": [-15.5, -15.4, -15.3, -15.2], "range": [1.7, 1.3, 1.1, 0.9]}, "ωB97M-V_log10_chance_per_collision": [-7.4, -7.0, -6.8, -6.6], "ωB97M-V_limited_at_300_°C_by": "a saddle", "ωB97M-V_tunnelling_factor_at_the_highest_saddle": [1.2, 1.1, 1.1, 1.1]}, "run_times": ["search over shapes, conformers and spins, with the learned potential OrbMol-v2, 4 runs (2 to 15 atoms): 12 to 37 s each on 4 vCPUs (AMD EPYC).", "ωB97X-D3(BJ) relaxations and vibrations, and single points in four functionals, in PySCF, 2 runs (5 to 15 atoms): 105 to 800 s each on 8 vCPUs (AMD EPYC).", "ωB97X-D3(BJ) relaxations and vibrations, and single points in four functionals, in PySCF, 2 runs (2 to 12 atoms): 10 to 201 s each on 4 vCPUs (AMD EPYC).", "search for a reaction's path, with the learned potential OrbMol-v2, 2 runs (17 atoms): 495 to 609 s each on 16 vCPUs (AMD EPYC).", "ωB97X-D3(BJ) saddle search and vibrations, and single points in four functionals, in PySCF (17 atoms): 1,185 s on 8 vCPUs (Intel Xeon).", "ωB97X-D3(BJ) relaxation of a complex, its vibrations, and single points in four functionals, in PySCF (17 atoms): 1,333 s on 8 vCPUs (Intel Xeon).", "CCSD(T) in a triple-zeta basis, and MP2 in that and a quadruple-zeta one, in PySCF, 2 runs (15 to 17 atoms): 2,796 to 3,292 s each on 32 vCPUs (AMD EPYC, Intel Xeon).", "CCSD(T) in a triple-zeta basis, and MP2 in that and a quadruple-zeta one, in PySCF, 2 runs (5 to 12 atoms): 162 to 253 s each on 8 vCPUs (AMD EPYC, Intel Xeon).", "CCSD(T) in a triple-zeta basis, and MP2 in that and a quadruple-zeta one, in PySCF (2 atoms): 4 s on 4 vCPUs (AMD EPYC)."]}